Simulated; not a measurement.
{"series": "Wet etching by H₂F₃⁻, with 3 further water molecules: Si–OSiH₃, with F or OSiH₃ on the centre", "what_changes": "the number of OSiH₃ groups on the centre", "about": "These values are gathered from the members' own records, and the series may have further members that aren't given here. A pair of members is compared in the methods that have both. The methods disagree on it if two put it in opposite orders, each by more than any stated margin, and it's otherwise too close to tell if one is within that margin. Signs are counted likewise. A percentage is null where the mean size is within the margin. Agreement between methods doesn't show that they're right.", "quantities": [{"quantity": "the free-energy barrier at 25 °C, in kJ/mol, as the largest rise from the separate reactants, their complex or an intermediate", "methods_and_checks": ["Each cluster is a free molecule, whose name gives the bond that breaks after a dash, or as atoms 1 and 2 of its SMILES, and one step's rate isn't a film's etch rate. The functionals' values are def2-TZVPD single points by PySCF 2.15.1, in SMD water unless another continuum is named, on B3LYP-D4's structures, which a learned potential proposed, and with B3LYP-D4's vibrations. Any CCSD(T) is Psi4 1.11's DLPNO, with MP2's correction to the basis limit and ωB97M-V's solvation. The separate reactants are the cluster alone, and the etchant with its waters, each at 1 mol/L but for water, which is pure. Every method's barrier is along the path whose top is the lowest found by ωB97M-V, though it may start from a minimum beside that path, and every method's highest free energy is on that same path, which needn't be the lowest by the other methods. These calculations missed their check against measurements. ωB97M-V's barriers are 13 kJ/mol (17%) off on average for molecules in water, and order 49 of 53 clearly different pairs rightly, but its differences are about as far off as the measured ones are large. Against films' etch rates it's 27 kJ/mol (30%) off for Si, Ge and their compounds, and 44 (54%) too low for metals' oxides. It orders only 24 of 35 clear pairs of films rightly, and wrongly makes nitride faster than silica in dilute HF, and Ge slower than Si in H₂O₂."], "members": [{"member": "SiF₃–OSiH₃", "note": "Associative.", "ωB97M-V": 25.0, "PBE0-D3(BJ)": 34.3, "r²SCAN-D4": 26.8, "LC-ωPBE-D3(BJ)": 33.7, "ωB97M-V in C-PCM": 34.3}, {"member": "Si(OSiH₃)F₂–OSiH₃", "note": "Associative.", "ωB97M-V": 32.3, "PBE0-D3(BJ)": 40.0, "r²SCAN-D4": 25.3, "LC-ωPBE-D3(BJ)": 40.0, "ωB97M-V in C-PCM": 44.0}, {"member": "Si(OSiH₃)₂F–OSiH₃", "note": "Associative.", "ωB97M-V": 45.2, "PBE0-D3(BJ)": 54.4, "r²SCAN-D4": 44.8, "LC-ωPBE-D3(BJ)": 54.9, "ωB97M-V in C-PCM": 58.8}, {"member": "Si(OSiH₃)₃–OSiH₃", "note": "Associative.", "ωB97M-V": 51.3, "PBE0-D3(BJ)": 61.8, "r²SCAN-D4": 51.7, "LC-ωPBE-D3(BJ)": 62.0, "ωB97M-V in C-PCM": 63.9}], "agreement": {"margin": 4.0, "all methods": {"on_each_member's_sign": {"agree": 4, "disagree": 0}, "on_each_pair's_order": {"agree": 5, "disagree": 0, "too_close_to_tell": 1}}, "PBE0-D3(BJ) against ωB97M-V": {"on_each_member's_sign": {"agree": 4, "disagree": 0}, "on_each_pair's_order": {"agree": 6, "disagree": 0}, "mean_difference": 9.17, "mean_absolute_difference_as_percent_of_the_mean_size": 23.9, "mean_absolute_difference_in_changes_between_members_as_percent_of_their_mean_size": 9.3}, "r²SCAN-D4 against ωB97M-V": {"on_each_member's_sign": {"agree": 4, "disagree": 0}, "on_each_pair's_order": {"agree": 5, "disagree": 0, "too_close_to_tell": 1}, "mean_difference": -1.3, "mean_absolute_difference_as_percent_of_the_mean_size": 6.2, "mean_absolute_difference_in_changes_between_members_as_percent_of_their_mean_size": 29.6}, "LC-ωPBE-D3(BJ) against ωB97M-V": {"on_each_member's_sign": {"agree": 4, "disagree": 0}, "on_each_pair's_order": {"agree": 6, "disagree": 0}, "mean_difference": 9.2, "mean_absolute_difference_as_percent_of_the_mean_size": 23.9, "mean_absolute_difference_in_changes_between_members_as_percent_of_their_mean_size": 10.9}, "ωB97M-V in C-PCM against ωB97M-V": {"on_each_member's_sign": {"agree": 4, "disagree": 0}, "on_each_pair's_order": {"agree": 6, "disagree": 0}, "mean_difference": 11.8, "mean_absolute_difference_as_percent_of_the_mean_size": 30.7, "mean_absolute_difference_in_changes_between_members_as_percent_of_their_mean_size": 15.0}}}, {"quantity": "the path's highest free energy above the separate reactants at 25 °C, in kJ/mol", "methods_and_checks": ["Each cluster is a free molecule, whose name gives the bond that breaks after a dash, or as atoms 1 and 2 of its SMILES, and one step's rate isn't a film's etch rate. The functionals' values are def2-TZVPD single points by PySCF 2.15.1, in SMD water unless another continuum is named, on B3LYP-D4's structures, which a learned potential proposed, and with B3LYP-D4's vibrations. Any CCSD(T) is Psi4 1.11's DLPNO, with MP2's correction to the basis limit and ωB97M-V's solvation. The separate reactants are the cluster alone, and the etchant with its waters, each at 1 mol/L but for water, which is pure. Every method's barrier is along the path whose top is the lowest found by ωB97M-V, though it may start from a minimum beside that path, and every method's highest free energy is on that same path, which needn't be the lowest by the other methods. These calculations missed their check against measurements. ωB97M-V's barriers are 13 kJ/mol (17%) off on average for molecules in water, and order 49 of 53 clearly different pairs rightly, but its differences are about as far off as the measured ones are large. Against films' etch rates it's 27 kJ/mol (30%) off for Si, Ge and their compounds, and 44 (54%) too low for metals' oxides. It orders only 24 of 35 clear pairs of films rightly, and wrongly makes nitride faster than silica in dilute HF, and Ge slower than Si in H₂O₂."], "members": [{"member": "SiF₃–OSiH₃", "ωB97M-V": 21.8, "PBE0-D3(BJ)": 33.6, "r²SCAN-D4": 20.8, "LC-ωPBE-D3(BJ)": 33.7, "ωB97M-V in C-PCM": 34.3}, {"member": "Si(OSiH₃)F₂–OSiH₃", "ωB97M-V": 32.3, "PBE0-D3(BJ)": 40.0, "r²SCAN-D4": 25.3, "LC-ωPBE-D3(BJ)": 40.0, "ωB97M-V in C-PCM": 44.0}, {"member": "Si(OSiH₃)₂F–OSiH₃", "ωB97M-V": 45.2, "PBE0-D3(BJ)": 54.4, "r²SCAN-D4": 44.8, "LC-ωPBE-D3(BJ)": 54.9, "ωB97M-V in C-PCM": 58.8}, {"member": "Si(OSiH₃)₃–OSiH₃", "ωB97M-V": 51.3, "PBE0-D3(BJ)": 61.8, "r²SCAN-D4": 51.7, "LC-ωPBE-D3(BJ)": 62.0, "ωB97M-V in C-PCM": 63.9}], "agreement": {"margin": 4.0, "all methods": {"on_each_member's_sign": {"agree": 4, "disagree": 0}, "on_each_pair's_order": {"agree": 6, "disagree": 0}}, "PBE0-D3(BJ) against ωB97M-V": {"on_each_member's_sign": {"agree": 4, "disagree": 0}, "on_each_pair's_order": {"agree": 6, "disagree": 0}, "mean_difference": 9.8, "mean_absolute_difference_as_percent_of_the_mean_size": 26.0, "mean_absolute_difference_in_changes_between_members_as_percent_of_their_mean_size": 13.4}, "r²SCAN-D4 against ωB97M-V": {"on_each_member's_sign": {"agree": 4, "disagree": 0}, "on_each_pair's_order": {"agree": 6, "disagree": 0}, "mean_difference": -2.0, "mean_absolute_difference_as_percent_of_the_mean_size": 5.8, "mean_absolute_difference_in_changes_between_members_as_percent_of_their_mean_size": 22.5}, "LC-ωPBE-D3(BJ) against ωB97M-V": {"on_each_member's_sign": {"agree": 4, "disagree": 0}, "on_each_pair's_order": {"agree": 6, "disagree": 0}, "mean_difference": 10.0, "mean_absolute_difference_as_percent_of_the_mean_size": 26.6, "mean_absolute_difference_in_changes_between_members_as_percent_of_their_mean_size": 13.4}, "ωB97M-V in C-PCM against ωB97M-V": {"on_each_member's_sign": {"agree": 4, "disagree": 0}, "on_each_pair's_order": {"agree": 6, "disagree": 0}, "mean_difference": 12.6, "mean_absolute_difference_as_percent_of_the_mean_size": 33.5, "mean_absolute_difference_in_changes_between_members_as_percent_of_their_mean_size": 5.7}}}]}